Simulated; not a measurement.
{"formula": "K2PbRh2O6", "space_group": "C2/m", "property": "orbital make-up of the electronic states", "method": {"name": "r²SCAN, with Löwdin's projections of the states", "program": "our DFT code", "known_error": "In our tests on 61 crystals, our DFT code and VASP agreed within 0.05 eV on a centre and 1 point on a share nine times in ten, but another choice of orbitals often changes a share by 10 to 60% of itself, and typically moves a centre by 0.1 eV, or by 0.3 for an early metal's d and 0.7 for a metal's p."}, "notes": ["Our DFT code projects the states on free atoms' orbitals, made orthogonal by Löwdin's method, and our own script averages over energy, so counts and shares are approximate.", "A shell's centre is the mean energy of the middle 80% of its filled states, over all its element's atoms, and its marks are the means around their 10% and 90% points. Its count includes its share of the bonds, so a formally empty shell has one too.", "What a shell has below the lowest energy that is counted, as in the 2s bands of N, O and F, is left out, so its count can be short.", "Energies are from the valence-band top, and states are counted down to −12 eV, or −17 for K 3p and Pb 6s. A shell may have gaps between its marks, so its centre is a mean and needn't be a level. Weight in a distant band can pull a mark far out, and the centre too.", "The shares of the highest filled and the lowest empty state are means over any states that are degenerate with them. Those within 0.3 eV can differ, since a flatter band nearby can outweigh that state.", "The rest of the states lies in shells that aren't named, such as most elements' outer s, or in no orbital, as between the atoms. Most metals' empty p shells aren't projected on, so their neighbours' counts and shares take in part of that weight.", "These states are calculated without spin–orbit coupling, which would split Pb 6p.", "The remaining notes are on the crystal's structure and ground state.", "In our tests on compounds of Rh, Ir, Pd, Pt or Au with oxygen or a halogen, the gap in r²SCAN was typically 30 to 50% narrower than HSE06's, which may itself be too wide."], "structure": {"cell": {"a": 5.504, "b": 9.68, "c": 6.372, "beta": 107.77}, "sites": [["K", "4g", 0, 0.1678, 0], ["Pb", "2c", 0, 0, 0.5], ["Rh", "4h", 0, 0.3337, 0.5], ["O", "4i", 0.2964, 0, 0.3275], ["O", "8j", 0.235, 0.1791, 0.67]], "relaxed_in": "r²SCAN", "starting_structure": "a guess, made by putting other elements into another crystal's structure, and relaxing or resizing it with learned potentials"}, "values": {"filled_shells": {"K 3p": {"electrons_per_atom": 5.9, "centre_eV": -13.46, "lower_mark_eV": -13.9, "upper_mark_eV": -13.2}, "Pb 6s": {"electrons_per_atom": 1.2, "centre_eV": -6.93, "lower_mark_eV": -8.4, "upper_mark_eV": -1.1}, "Pb 6p": {"electrons_per_atom": 0.9, "centre_eV": -4.77, "lower_mark_eV": -5.9, "upper_mark_eV": -1.9}, "Rh 4d": {"electrons_per_atom": 7.3, "centre_eV": -2.14, "lower_mark_eV": -5.5, "upper_mark_eV": -0.2}, "O 2p": {"electrons_per_atom": 4.9, "centre_eV": -3.65, "lower_mark_eV": -5.6, "upper_mark_eV": -1.3}}, "shares_within_0.3_eV_of_the_valence_band_top_percent": {"Rh 4d": 66, "O 2p": 30, "Pb 6p": 1, "the rest": 3}, "shares_within_0.3_eV_of_the_conduction_band_bottom_percent": {"O 2p": 45, "Pb 6s": 17, "Rh 4d": 14, "the rest": 23}, "shares_of_the_highest_filled_state_percent": {"Rh 4d": 61, "O 2p": 36, "Pb 6p": 1, "the rest": 2}, "shares_of_the_lowest_empty_state_percent": {"O 2p": 40, "Rh 4d": 15, "Pb 6s": 14, "the rest": 31}}, "ground_state": {"method": "r²SCAN", "program": "our DFT code", "energy_above_hull_meV_per_atom": 0, "magnetic_order": "none"}, "notes_on_the_results": {"notes": ["The highest energy at which K 3p holds most of the states is −13.13 eV, and the next band begins 4.70 eV above that."]}, "run_times": {"this_property": ["Our DFT code, r²SCAN single point with density of states (11 atoms, 144 k-points, 1,296-point k-mesh for the density of states): 13 s on 16 vCPUs (AMD EPYC)."]}}